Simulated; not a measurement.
{"subject": "a clean grain boundary", "material": "TaC (rock salt)", "boundary": "Σ83 (119)[1-10] symmetric tilt boundary", "method": "Plane-wave PAW DFT in our DFT code, at 0 K, without vibrations or spin–orbit coupling. The cell is a periodic bicrystal of 104 atoms, with two equivalent boundaries about 13 Å apart. r²SCAN relaxed its atoms (to 0.01 eV/Å, from a shaken start in place of the program's test for saddles) and its third vector, with the other two held at r²SCAN's bulk lattice. The boundary's energy is the bicrystal's excess over the perfect crystal, on the same k-points in the plane. The work of separation is the energy to part one boundary into two faces in the same repeat, so it has no plastic work and no larger reconstruction. The faces are as the cut leaves them, and may keep part of the boundary. r²SCAN relaxed the faces on a coarser mesh, and their energy is on the bicrystal's. The values in PBEsol and RPBE are single points on r²SCAN's structures, scaled evenly to each method's own bulk volume. The bicrystal's mesh has 80 k-points, a Gaussian smearing of 0.15 eV is extrapolated to none, and the smooth cutoff's middle is 450 eV in r²SCAN, 450 eV in PBEsol and 450 eV in RPBE. The search for lower electronic states was on for these energies.", "search": "Potentials only proposed the structures. 2,736 trials, many with annealing, varied the grains' slide and the boundary's number of atoms, in repeats of up to 2 coincidence cells, at the crystal's own composition. Most ran on the learned potential NEP89, and the learned potential PET-MAD ranked the best. The first two searches, which were independent, ended on the same energy. r²SCAN relaxed 4 candidates, and this is the lowest that ended soundly, or the simplest within 0.003 J/m² plus 0.7% of it. The cut is the weakest that the potential found among 87 flat and wavy ones, with the two weakest compared in r²SCAN.", "lab_check": "Our energies of conducting compounds' boundaries have no lab check, as we found no usable measurement.", "our_tests": "These are of samples from all our crystals. Of 62 boundaries searched again, about three times as long and from other seeds, 4 fell by 3 to 5% in energy and no other by over 1%. In 30, grains 1.7 times as thick changed the energy by 1.3% on average (at most 6.5%), and the excess volume by 0.03 Å (10% of its mean). Relaxing 13 again, with no symmetry and the program's own tolerances and test for saddles, left 12 within 0.5%, while one grain of the other transformed. On six, VASP's r²SCAN was within 3% of our DFT code's in the work of separation, and in the energy within 4%, or 0.003 J/m² for a twin of 0.02.", "doubts": ["Its work of separation is an upper bound, as a larger repeat or a further search may find a weaker cut."], "geometry": {"relation": "The upper grain is the lower one turned by 180° about the boundary's normal.", "disorientation_deg": 17.9, "lower_grain's_directions": {"x": "[1-10]", "y": "[99-2]"}, "r²SCAN_lattice_constants_A": [4.462, 4.462, 4.462], "in_series": ["symmetric tilt about [1-10], at 17.9° (the tilt angle, which is 0° on (001))"]}, "boundary_energy_J_m2": {"r²SCAN": 2.034, "PBEsol": 2.152, "RPBE": 1.82}, "work_of_separation_J_m2": {"r²SCAN": 2.22, "PBEsol": 2.4, "RPBE": 1.68}, "agreement": "The methods agree on the sign of the boundary's energy, and span 16% of r²SCAN's value. The methods agree on the sign of the work of separation, and span 32% of r²SCAN's value.", "r²SCAN_plain_faces": {"about": "r²SCAN relaxed the perfect crystal's slab, 14 Å thick or more and in its smallest repeat, at the flat cut on this plane that the potential found weakest. Where the grains' planes differ, it's the mean of their two slabs. The work to those faces is the work of that cleaving less the boundary's energy.", "work_of_cleaving_the_perfect_crystal_J_m2": 4.26, "work_of_separation_to_those_faces_J_m2": 2.22}, "r²SCAN_form": {"about": "A bond joins unlike atoms within 2.79 Å, so any between like atoms go uncounted. An atom is disturbed if its nearest shells, of twelve or more atoms, lie, as a root mean square, over a tenth of the shortest bond from their places in either grain. A hole's radius is the distance from its middle to the nearest nucleus. Counts are for one boundary.", "excess_volume_A3_per_A2": 0.53, "repeat_in_coincidence_cells": 1, "repeat's_area_A2": 45.3, "the_boundary's_plane_is": "no mirror or glide plane", "disturbed_atoms_per_nm2": 44.1, "net_bonds_missing_per_nm2": 15.4, "bonds_cut_in_separation_per_nm2": 15.4, "shortest_distances_A": {"bicrystal": {"C–C": 1.44, "C–Ta": 2.06, "Ta–Ta": 2.89}, "bulk": {"C–C": 3.16, "C–Ta": 2.23, "Ta–Ta": 3.16}}, "roomiest_hole's_radius_A": {"bicrystal": 2.27, "bulk": 1.93}}, "r²SCAN_sites": {"about": "The 12 most disturbed of the boundary's unlike sites, and then the bulk's.", "columns": ["element", "height_over_the_boundary_A", "in_each_repeat", "bonds", "shortest_bond_A", "mean_bond_A", "voronoi_volume_A3", "bader_charge_e"], "rows": [["C", 0.05, 1, 4, 2.27, 2.3, 12.3, -1.14], ["Ta", -1.19, 1, 5, 2.09, 2.18, 12.4, 1.83], ["C", -1.3, 1, 5, 2.13, 2.17, 12.7, -1.82], ["Ta", 1.66, 1, 7, 2.17, 2.28, 11.4, 1.8], ["C", 1.88, 1, 5, 2.15, 2.19, 12.5, -1.83], ["C", 1.02, 1, 5, 2.26, 2.34, 11.2, -1.34], ["Ta", 1.11, 1, 5, 2.06, 2.2, 13.0, 1.91], ["Ta", 0.27, 1, 4, 2.12, 2.13, 13.8, 1.44], ["Ta", 2.1, 1, 5, 2.15, 2.21, 13.5, 1.87], ["Ta", -1.66, 1, 5, 2.13, 2.19, 12.6, 1.72], ["Ta", -3.0, 1, 5, 2.11, 2.21, 12.7, 1.9], ["Ta", -2.4, 1, 5, 2.16, 2.22, 12.5, 1.97], ["Ta", "bulk", null, 6, 2.23, 2.23, 11.1, 2.01], ["C", "bulk", null, 6, 2.23, 2.23, 11.1, -2.01]]}, "r²SCAN_other_forms": [{"repeat_in_coincidence_cells": 1, "boundary_energy_J_m2": 2.189, "excess_volume_A3_per_A2": 0.61}, {"repeat_in_coincidence_cells": 1, "boundary_energy_J_m2": 2.219, "excess_volume_A3_per_A2": 0.52}], "r²SCAN_structure": {"about": "The relaxed bicrystal, in Cartesian Å. One boundary lies at z = 13.26, and the other at about 0.", "cell": [[3.155, 0.0, 0.0], [1.578, 14.372, 0.0], [0.0, 0.0, 26.524]], "atoms": ["C 3.16 8.11 0.05", "Ta 3.16 13.82 0.27", "Ta 1.58 2.50 0.28", "C 3.16 0.89 0.29", "C 3.16 4.03 0.51", "C 3.16 7.05 1.02", "Ta 1.58 5.43 1.11", "Ta 1.58 8.68 1.66", "C 3.16 10.21 1.88", "Ta 1.58 11.65 2.10", "C 3.16 13.28 2.32", "Ta 3.16 0.53 2.56", "C 1.58 2.10 2.64", "Ta 3.16 3.61 2.94", "C 1.58 5.20 3.16", "Ta 3.16 6.78 3.45", "C 1.58 8.30 3.79", "Ta 3.16 9.83 4.07", "C 1.58 11.42 4.27", "Ta 3.16 13.01 4.45", "C 3.16 0.16 4.72", "Ta 1.58 1.70 4.91", "C 3.16 3.29 5.12", "Ta 1.58 4.88 5.31", "C 3.16 6.42 5.65", "Ta 1.58 7.96 5.97", "C 3.16 9.53 6.24", "Ta 1.58 11.09 6.53", "C 3.16 12.63 6.72", "Ta 1.58 14.18 6.88", "C 1.58 1.40 7.09", "Ta 3.16 2.97 7.33", "C 1.58 4.53 7.53", "Ta 3.16 6.04 7.90", "C 1.58 7.63 8.17", "Ta 3.16 9.21 8.42", "C 1.58 10.74 8.74", "Ta 3.16 12.30 8.99", "C 1.58 13.86 9.09", "Ta 1.58 1.03 9.29", "C 3.16 2.61 9.49", "Ta 1.58 4.18 9.70", "C 3.16 5.76 10.06", "Ta 1.58 7.38 10.26", "C 3.16 8.82 10.75", "Ta 1.58 10.35 10.86", "C 3.16 11.94 11.28", "Ta 1.58 13.55 11.31", "C 1.58 0.75 11.42", "Ta 3.16 2.35 11.61", "C 1.58 3.77 11.96", "Ta 3.16 5.20 12.08", "C 1.58 6.27 13.31", "Ta 1.58 0.56 13.53", "Ta 3.16 11.87 13.54", "C 1.58 13.48 13.55", "C 1.58 10.34 13.77", "C 1.58 7.32 14.28", "Ta 3.16 8.95 14.37", "Ta 3.16 5.69 14.92", "C 1.58 4.16 15.14", "Ta 3.16 2.72 15.37", "C 1.58 1.09 15.58", "Ta 1.58 13.84 15.82", "C 3.16 12.27 15.91", "Ta 1.58 10.76 16.20", "C 3.16 9.17 16.42", "Ta 1.58 7.59 16.71", "C 3.16 6.07 17.05", "Ta 1.58 4.54 17.34", "C 3.16 2.95 17.53", "Ta 1.58 1.36 17.71", "C 1.58 14.21 17.98", "Ta 3.16 12.67 18.17", "C 1.58 11.09 18.38", "Ta 3.16 9.50 18.57", "C 1.58 7.95 18.91", "Ta 3.16 6.42 19.24", "C 1.58 4.84 19.50", "Ta 3.16 3.29 19.79", "C 1.58 1.74 19.99", "Ta 3.16 0.19 20.14", "C 3.16 12.97 20.35", "Ta 1.58 11.40 20.59", "C 3.16 9.85 20.79", "Ta 1.58 8.33 21.16", "C 3.16 6.74 21.43", "Ta 1.58 5.16 21.68", "C 3.16 3.63 22.00", "Ta 1.58 2.07 22.25", "C 3.16 0.52 22.36", "Ta 3.16 13.34 22.55", "C 1.58 11.76 22.75", "Ta 3.16 10.19 22.96", "C 1.58 8.61 23.33", "Ta 3.16 6.99 23.53", "C 1.58 5.55 24.01", "Ta 3.16 4.02 24.12", "C 1.58 2.43 24.54", "Ta 3.16 0.82 24.57", "C 3.16 13.62 24.69", "Ta 1.58 12.02 24.87", "C 3.16 10.60 25.22", "Ta 1.58 9.17 25.34"]}, "run_times": ["search for the boundary's low forms, on the learned potential NEP89 (in LAMMPS) and the learned potential PET-MAD, 4 runs: 1,070 to 1,382 s each on 16 vCPUs (AMD EPYC, Intel Xeon).", "r²SCAN relaxation of the bulk, in our DFT code (2 atoms): 16 s on 16 vCPUs (AMD EPYC).", "r²SCAN relaxation of one form of the boundary, with single points of it and of the perfect crystal, in our DFT code, 3 runs (104 to 108 atoms): 768 to 1,170 s each on 16 vCPUs (AMD EPYC, Intel Xeon).", "r²SCAN relaxation of one form of the boundary, with single points of it and of the perfect crystal, in our DFT code (216 atoms): 2,062 s on 32 vCPUs (AMD EPYC).", "r²SCAN single points of the bicrystal and the perfect crystal, in our DFT code, 3 runs (104 to 108 atoms): 86 to 101 s each on one H100.", "search for the weakest cut, on the learned potential PET-MAD (104 atoms): 108 s on 16 vCPUs (AMD EPYC).", "r²SCAN relaxation and single point of the cleaved cell, in our DFT code, 3 runs (58 to 104 atoms): 56 to 162 s each on one H100.", "PBEsol relaxation of the bulk, in our DFT code (2 atoms): 16 s on 16 vCPUs (AMD EPYC).", "PBEsol single points of the bicrystal and the perfect crystal, in our DFT code (104 atoms): 47 s on one H100.", "PBEsol single point of the cleaved cell, in our DFT code (104 atoms): 80 s on one H100.", "RPBE relaxation of the bulk, in our DFT code (2 atoms): 18 s on 16 vCPUs (AMD EPYC).", "RPBE single points of the bicrystal and the perfect crystal, in our DFT code (104 atoms): 54 s on one H100.", "RPBE single point of the cleaved cell, in our DFT code (104 atoms): 68 s on one H100.", "search for the perfect crystal's weakest flat cut, on the learned potential PET-MAD (58 atoms): 50 s on 8 vCPUs (AMD EPYC)."]}